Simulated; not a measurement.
{"material": "Pnma IrSi(101) on Fm-3m ScN(100)", "family": "metals on semiconductors and insulators", "design": {"substrate": "ScN", "film": "IrSi", "fit": 1}, "method": "One abrupt interface between two stoichiometric slabs in vacuum, at 0 K, with the film strained to the substrate. Indices are on the axes of each space group's standard setting. Each crystal was relaxed beforehand in r²SCAN+rVV10 in VASP. The learned potential PET-MAD ranked its faces and endings, and with D3 chose the arrangement, and but for magnetic metals and some other magnets set the film's thinning and inner displacements and each slab's far face, which DFT holds as they are. r²SCAN+rVV10 in our DFT code (PAW, 480 eV, dipole correction) relaxed up to 6 Å on each side of the interface, and the same atoms of each slab alone, for up to three pairs of endings. The values are those of the pair with the highest work of separation less the cost of its two cuts, which is the potential's less what the bare slabs gain in DFT. Band edges are those of the unstrained bulk crystals in HSE06, plus any spin–orbit shift from r²SCAN in VASP, lined up by the atoms' potentials in each slab's middle, and followed to the interface along any field there.", "check_against_measurements": {"summary": "The barriers were compared with published measurements on 249 pairs, whatever face was measured and with a pair's two barriers related by its measured gap, and were 0.45 eV off for electrons and 0.53 for holes (root mean square), with the largest misses on wide gaps. Their differences between two substrates under one metal beat predicting none, though for electrons only narrowly without the gaps of over 5 eV, but those between two metals on one substrate didn't: they were 0.44 eV off against 0.38, though 70% of those measured at 0.2 eV or more had the right sign. The works were compared with those of 62 pairs, mostly from liquid drops on ceramics or glass and then raised by 28% (the median by which the solid metals' calculated surface energies exceed their liquids' measured surface tensions), and were 0.76 J/m² too high on average, most of all on nitrides, SiC and diamond, and their differences were worse than predicting none (1.04 against 0.54 J/m²). The dipole is unchecked. Where two metals' barriers were calculated to differ by 0.65 eV or more, the measured difference was typically a third of that, so a ranking of metals is the calculation's, and may not hold in real contacts. The 25 electron barriers that were calculated at 0.6 eV or less, with 1.5 eV or more for holes, were 0.5 eV too low on average. About a fifth of the library was added after this comparison: most of its magnets, ordered alloys and semimetals, every crystal of over 24 atoms, and those with Pr, Nd or a noble gas. Eleven electron barriers with those metals, seven of them Cr's, were then 0.77 eV off, or 0.43 without Cr on BN, which was 2.2 eV too low. Three more were stopped unfinished.", "properties": {"electron barrier": {"bar": "missed, with an error in a change of substrate of 0.63 eV, against a bar of 0.40 and 1.31 for predicting no change", "least_change_taken_as_resolved": "0.65 eV"}, "hole barrier": {"bar": "missed, with an error in a change of substrate of 0.80 eV, against a bar of 0.40 and 1.71 for predicting no change", "least_change_taken_as_resolved": "0.8 eV"}}, "failed": {"a barrier's change between two metals on one substrate": "an error of 0.44 eV, against a bar of 0.40 and 0.38 for predicting no change", "work of separation": "an error in a change of 1.04 J/m², against a bar of 0.45 and 0.54 for predicting no change"}}, "known_limit": "Against measurements of liquid metals on crystals with a gap, this method's works of separation did worse than predicting no change. They are those of ideal, clean faces, and can be many times the measured ones, above all on diamond, SiC and nitrides. Our DFT code often warns that a k-mesh, which is shifted off Γ, lacks the crystal's symmetry. For 107 bulk crystals with that warning, the HSE06 gaps were within 0.1 eV of VASP's. Its effect on the slabs is untested.", "warnings": ["Nothing tests how far the two crystals would react in time, or whether this interface could be grown. Other faces, endings or oxygen contents can give very different values."], "caution": "Some of these results are doubtful; see the notes after them.", "substrate": {"formula": "ScN", "space_group": "Fm-3m", "lattice_lengths_A": [4.503, 4.503, 4.503], "face": "(100)", "cells_in_the_ending": 1, "outer_planes_before_relaxing": "ScN, ScN at 2.3 Å", "on_the_relaxed_bare_face": "each element's outermost atom lies at a depth of 0.0 Å for N and 0.0 Å for Sc", "hse06_gap_eV": 0.92, "r2scan_rvv10_gap_without_spin_orbit_coupling_eV": 0.32, "spin_orbit_coupling_included": false, "bare_ionisation_energy_eV": 4.22, "bare_electron_affinity_eV": 3.3}, "film": {"formula": "IrSi", "space_group": "Pnma", "lattice_lengths_A": [5.529, 3.248, 6.244], "face": "(101)", "cells_in_the_ending": 1, "outer_planes_before_relaxing": "Si, Ir₂Si at 0.7 Å, Ir₂Si at 2.5 Å", "on_the_relaxed_bare_face": "each element's outermost atom lies at a depth of 0.0 Å for Si and 0.6 Å for Ir", "note": "The lattice lengths are the unstrained crystal's, and the bare levels the strained film's.", "bare_work_function_eV": 5.21}, "fit": "2 cells of IrSi(101) on 5 of ScN(100), with [010] along [011], in 50.7 Å² and 148 atoms; the film is strained by −1.9% and −4.5% in the plane and +3.5% along its normal", "values": {"electron_barrier_eV": -0.1, "hole_barrier_eV": 1.02, "work_of_separation_J_per_m2": 2.16, "shortest_distance_across_A": 1.83, "interface_dipole_eV": 2.01}, "standard_errors": {"electron_barrier_eV": 0.2, "hole_barrier_eV": 0.2, "interface_dipole_eV": 0.2}, "definitions": {"electron_barrier_eV": "The substrate's conduction edge less the Fermi level.", "hole_barrier_eV": "The Fermi level less the substrate's valence edge.", "work_of_separation_J_per_m2": "The energy to part the interface into two relaxed slabs, with the film still strained.", "shortest_distance_across_A": "The shortest distance between an atom of the substrate and one of the film.", "interface_dipole_eV": "How far joining raises the film's levels against the substrate's, from where a common vacuum level puts them.", "standard_errors": "Rough allowances for tied endings, a field in a slab, charge in r²SCAN's bands or a semimetal's gap on the k-mesh. They aren't statistical, and leave out the method's own error."}, "search": ["the learned potential PET-MAD, with D3's dispersion, relaxed 32 placings, and has a work of separation of 2.36 J/m² for this one", "ScN ends, before relaxing and in one cell of its face, in ScN, ScN at 2.3 Å", "IrSi ends, before relaxing and in one cell of its face, in Si, Ir₂Si at 0.7 Å, Ir₂Si at 2.5 Å"], "other_endings": [], "bonding": "shortest distance across 1.83 Å (Si–N, the film's atom first); contacts within 1.17 times their covalent radii and 0.7 Å of both atoms' shortest: Si–N 5.9 per nm² at 1.83–1.85 Å, Ir–N 2.0 per nm² at 2.23 Å, Ir–Sc 7.9 per nm² at 2.77–3.09 Å, Si–Sc 3.9 per nm² at 3.04 Å", "structure": {"cell_A": [[3.184, 0.0, 0.0], [0.0, 15.922, 0.0], [0.0, 0.0, 48.0]], "symbols": "Sc N Sc N Sc N Sc N Sc N Sc N Sc N Sc N Sc N Sc N Sc N Sc N Sc N Sc N Sc N Sc N Sc N Sc N Sc N Sc N Sc N Sc N Sc N Sc N Sc N Sc N Sc N Sc N Sc N Sc N Sc N Sc N Sc N Sc N Sc N Sc N Sc N Sc N Sc N Sc N Sc N Sc N Sc N Sc N Sc N Sc N Sc N Sc N Sc N Sc N Si Si Ir Ir Ir Ir Si Si Si Si Ir Ir Ir Ir Si Si Si Si Ir Ir Ir Ir Si Si Si Si Ir Ir Ir Ir Si Si Si Si Ir Ir Ir Ir Si Si Si Si Ir Ir Ir Ir Si Si", "substrate_atoms": 100, "positions_from_the_learned_potential_A": [[1.59, 1.59, 7.19], [0.0, 15.92, 7.16], [0.0, 0.0, 9.36], [1.59, 1.59, 9.34], [1.59, 1.59, 11.58], [0.0, 0.0, 11.58], [0.0, 0.0, 13.83], [1.59, 1.59, 13.83], [1.59, 1.59, 16.08], [0.0, 0.0, 16.08], [0.0, 15.92, 18.33], [1.59, 1.59, 18.33], [1.59, 1.59, 20.58], [0.0, 15.92, 20.58], [3.18, 15.92, 22.82], [1.59, 1.58, 22.86], [1.59, 1.57, 25.09], [3.18, 15.92, 25.21], [3.18, 15.85, 27.49], [1.59, 1.7, 27.36], [1.59, 4.78, 7.19], [0.0, 3.18, 7.16], [0.0, 3.18, 9.36], [1.59, 4.78, 9.34], [1.59, 4.78, 11.58], [3.18, 3.18, 11.58], [0.0, 3.18, 13.83], [1.59, 4.78, 13.83], [1.59, 4.78, 16.08], [0.0, 3.18, 16.08], [0.0, 3.18, 18.33], [1.59, 4.78, 18.33], [1.59, 4.78, 20.58], [0.0, 3.18, 20.58], [0.0, 3.18, 22.82], [1.59, 4.77, 22.81], [1.59, 4.82, 24.99], [0.0, 3.2, 25.06], [0.0, 3.3, 27.2], [1.59, 4.9, 27.2], [1.59, 7.96, 7.19], [0.0, 6.37, 7.16], [0.0, 6.37, 9.36], [1.59, 7.96, 9.34], [1.59, 7.96, 11.58], [3.18, 6.37, 11.58], [0.0, 6.37, 13.83], [1.59, 7.96, 13.83], [1.59, 7.96, 16.08], [0.0, 6.37, 16.08], [0.0, 6.37, 18.33], [1.59, 7.96, 18.33], [1.59, 7.96, 20.58], [0.0, 6.37, 20.58], [0.0, 6.37, 22.78], [1.59, 7.95, 22.79], [1.59, 7.99, 24.98], [0.0, 6.39, 25.02], [3.18, 6.53, 27.19], [1.59, 7.99, 27.22], [1.59, 11.14, 7.19], [0.0, 9.55, 7.16], [0.0, 9.55, 9.36], [1.59, 11.14, 9.34], [1.59, 11.15, 11.58], [3.18, 9.55, 11.58], [0.0, 9.55, 13.83], [1.59, 11.15, 13.83], [1.59, 11.15, 16.08], [0.0, 9.55, 16.08], [0.0, 9.55, 18.33], [1.59, 11.15, 18.33], [1.59, 11.15, 20.58], [0.0, 9.55, 20.58], [0.0, 9.55, 22.77], [1.59, 11.15, 22.76], [1.59, 11.1, 24.93], [0.0, 9.52, 24.98], [0.0, 9.59, 27.26], [1.59, 11.06, 27.0], [1.59, 14.33, 7.19], [0.0, 12.74, 7.16], [0.0, 12.74, 9.36], [1.59, 14.33, 9.34], [1.59, 14.33, 11.58], [3.18, 12.74, 11.58], [0.0, 12.74, 13.83], [1.59, 14.33, 13.83], [1.59, 14.33, 16.08], [0.0, 12.74, 16.08], [0.0, 12.74, 18.33], [1.59, 14.33, 18.33], [1.59, 14.33, 20.58], [0.0, 12.74, 20.58], [3.18, 12.75, 22.79], [1.59, 14.35, 22.84], [1.59, 14.31, 25.06], [3.18, 12.74, 24.99], [3.18, 12.52, 27.13], [1.59, 14.16, 27.36], [0.0, 4.81, 40.84], [0.0, 8.31, 40.46], [1.6, 6.53, 40.2], [0.01, 2.62, 40.03], [1.59, 0.76, 38.46], [0.0, 4.88, 38.41], [1.6, 3.11, 38.25], [1.6, 6.52, 37.66], [0.01, 8.38, 36.68], [0.01, 3.82, 36.19], [1.6, 2.12, 35.93], [0.0, 6.15, 35.87], [1.6, 4.31, 34.16], [0.01, 8.3, 34.13], [1.6, 6.62, 33.75], [1.6, 2.03, 33.43], [0.01, 3.9, 32.44], [0.0, 7.28, 31.5], [1.6, 5.59, 31.51], [0.0, 1.66, 31.72], [1.59, 7.65, 29.47], [0.0, 3.64, 29.96], [1.59, 1.97, 29.18], [1.59, 5.12, 29.01], [0.0, 12.77, 40.84], [0.0, 0.35, 40.46], [1.6, 14.49, 40.2], [0.01, 10.58, 40.03], [1.59, 8.72, 38.46], [0.0, 12.84, 38.41], [1.6, 11.07, 38.25], [1.6, 14.48, 37.66], [0.01, 0.42, 36.68], [0.01, 11.78, 36.19], [1.6, 10.09, 35.93], [0.0, 14.11, 35.87], [1.6, 12.18, 34.2], [0.01, 0.33, 34.21], [1.6, 14.54, 33.95], [1.6, 9.96, 33.38], [0.01, 11.84, 32.45], [0.0, 15.24, 31.97], [1.6, 13.53, 31.74], [0.0, 9.59, 31.56], [1.6, 15.81, 30.15], [0.0, 11.93, 29.95], [1.59, 10.15, 29.76], [1.59, 13.72, 29.15]], "relaxed_positions_A": [[1.59, 1.59, 7.19], [0.0, 15.92, 7.16], [0.0, 0.0, 9.36], [1.59, 1.59, 9.34], [1.59, 1.59, 11.58], [0.0, 0.0, 11.58], [0.0, 0.0, 13.83], [1.59, 1.59, 13.83], [1.59, 1.59, 16.08], [0.0, 0.0, 16.08], [0.0, 15.92, 18.33], [1.59, 1.59, 18.33], [1.59, 1.59, 20.58], [0.0, 15.92, 20.58], [3.18, 15.92, 22.85], [1.59, 1.58, 22.88], [1.59, 1.57, 25.14], [3.18, 15.91, 25.25], [3.18, 15.88, 27.55], [1.59, 1.71, 27.41], [1.59, 4.78, 7.19], [0.0, 3.18, 7.16], [0.0, 3.18, 9.36], [1.59, 4.78, 9.34], [1.59, 4.78, 11.58], [3.18, 3.18, 11.58], [0.0, 3.18, 13.83], [1.59, 4.78, 13.83], [1.59, 4.78, 16.08], [0.0, 3.18, 16.08], [0.0, 3.18, 18.33], [1.59, 4.78, 18.33], [1.59, 4.78, 20.58], [0.0, 3.18, 20.58], [0.0, 3.17, 22.84], [1.59, 4.77, 22.83], [1.59, 4.82, 25.02], [0.0, 3.2, 25.1], [0.0, 3.31, 27.24], [1.59, 4.9, 27.24], [1.59, 7.96, 7.19], [0.0, 6.37, 7.16], [0.0, 6.37, 9.36], [1.59, 7.96, 9.34], [1.59, 7.96, 11.58], [3.18, 6.37, 11.58], [0.0, 6.37, 13.83], [1.59, 7.96, 13.83], [1.59, 7.96, 16.08], [0.0, 6.37, 16.08], [0.0, 6.37, 18.33], [1.59, 7.96, 18.33], [1.59, 7.96, 20.58], [0.0, 6.37, 20.58], [0.0, 6.37, 22.8], [1.59, 7.95, 22.8], [1.59, 7.98, 25.01], [0.0, 6.4, 25.04], [3.18, 6.5, 27.24], [1.59, 7.97, 27.26], [1.59, 11.14, 7.19], [0.0, 9.55, 7.16], [0.0, 9.55, 9.36], [1.59, 11.14, 9.34], [1.59, 11.15, 11.58], [3.18, 9.55, 11.58], [0.0, 9.55, 13.83], [1.59, 11.15, 13.83], [1.59, 11.15, 16.08], [0.0, 9.55, 16.08], [0.0, 9.55, 18.33], [1.59, 11.15, 18.33], [1.59, 11.15, 20.58], [0.0, 9.55, 20.58], [0.0, 9.55, 22.78], [1.59, 11.15, 22.79], [1.59, 11.09, 24.97], [0.0, 9.52, 25.01], [0.0, 9.55, 27.3], [1.59, 11.03, 27.08], [1.59, 14.33, 7.19], [0.0, 12.74, 7.16], [0.0, 12.74, 9.36], [1.59, 14.33, 9.34], [1.59, 14.33, 11.58], [3.18, 12.74, 11.58], [0.0, 12.74, 13.83], [1.59, 14.33, 13.83], [1.59, 14.33, 16.08], [0.0, 12.74, 16.08], [0.0, 12.74, 18.33], [1.59, 14.33, 18.33], [1.59, 14.33, 20.58], [0.0, 12.74, 20.58], [3.18, 12.75, 22.82], [1.59, 14.35, 22.87], [1.59, 14.31, 25.12], [3.18, 12.74, 25.05], [3.18, 12.5, 27.19], [1.59, 14.15, 27.43], [-0.0, 4.8, 40.91], [-0.0, 8.3, 40.53], [1.59, 6.52, 40.27], [0.0, 2.61, 40.1], [1.59, 0.75, 38.52], [-0.0, 4.87, 38.48], [1.59, 3.1, 38.32], [1.59, 6.52, 37.72], [0.0, 8.37, 36.75], [0.0, 3.81, 36.26], [1.59, 2.12, 36.0], [0.0, 6.14, 35.94], [1.59, 4.31, 34.22], [0.0, 8.3, 34.18], [1.59, 6.62, 33.82], [1.59, 2.05, 33.48], [0.0, 3.94, 32.48], [0.0, 7.31, 31.63], [1.59, 5.64, 31.56], [0.0, 1.7, 31.77], [1.59, 7.73, 29.47], [0.0, 3.65, 29.99], [1.59, 1.99, 29.24], [1.59, 5.13, 29.06], [-0.0, 12.76, 40.91], [-0.0, 0.34, 40.53], [1.59, 14.48, 40.27], [0.0, 10.57, 40.1], [1.59, 8.71, 38.52], [-0.0, 12.84, 38.48], [1.59, 11.07, 38.32], [1.59, 14.48, 37.72], [0.0, 0.41, 36.75], [0.0, 11.78, 36.26], [1.59, 10.08, 36.0], [0.0, 14.1, 35.94], [1.59, 12.18, 34.26], [0.0, 0.34, 34.26], [1.59, 14.54, 34.01], [1.59, 9.96, 33.45], [0.0, 11.86, 32.5], [0.0, 15.3, 32.0], [1.59, 13.56, 31.82], [0.0, 9.62, 31.61], [1.59, 15.81, 30.2], [0.0, 11.96, 29.98], [1.59, 10.18, 29.81], [1.59, 13.73, 29.21]], "largest_force_eV_per_A": 0.005}, "notes_on_the_results": {"warnings": ["The Fermi level has reached r²SCAN's own conduction band, whose carriers hold it back, so the barriers are less sure. The edges are read just behind the relaxed atoms.", "A negative barrier's size isn't reliable, since the edges were corrected after the charge had settled, and the k-mesh misses the band's extremum. It means that there is little or no barrier, and that the other is about the gap."]}, "run_times": ["structure search with the learned potential PET-MAD and D3 (148 atoms): 201 s on 16 vCPUs (AMD EPYC).", "r²SCAN+rVV10 potentials and edges of a bulk crystal in our DFT code (2 atoms): 3 s on 16 vCPUs (AMD EPYC).", "HSE06 band edges of a bulk crystal in our DFT code (2 atoms): 4 s on 16 vCPUs (AMD EPYC).", "r²SCAN+rVV10 relaxation of a slab in our DFT code, 3 runs (48 to 148 atoms): 87 to 1,058 s each on 16 vCPUs (Intel Xeon).", "r²SCAN+rVV10 single point of a slab in our DFT code, 3 runs (48 to 148 atoms): 44 to 580 s each on 16 vCPUs (Intel Xeon)."]}